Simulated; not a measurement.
{"series": "The ideal strength of diamond-cubic crystals in biaxial tension in (1 0 0)", "what_changes": "the crystal", "about": "These values are gathered from the members' own records, and the series may have further members that aren't given here. A pair of members is compared in the methods that have both. The methods disagree on it if two put it in opposite orders, each by more than any stated margin, and it's otherwise too close to tell if one is within that margin. Signs are counted likewise. A percentage is null where the mean size is within the margin. Agreement between methods doesn't show that they're right.", "quantities": [{"quantity": "the peak stress, in GPa", "methods_and_checks": ["The ideal strength is the first peak of the true stress against the engineering strain, along a path that keeps the cell's periodicity and the symmetry that the load leaves. It is an upper bound for a crystal with no defects, and real ones usually fail far below it. Each functional followed its own path in VASP 6.6.1 (a patched build), but any value of HSE06's is an estimate from a single point. Values of this sort haven't been checked against measurements."], "members": [{"member": "diamond-cubic C", "r2SCAN": 115.2, "PBEsol": 115.3, "RPBE": 105.8, "HSE06": 123.1}, {"member": "diamond-cubic Si", "note": "HSE06's estimate is rough, since on its coarser k-mesh the same estimate of r²SCAN's own stress is 10% off.", "r2SCAN": 17.0, "PBEsol": 13.1, "RPBE": 14.5, "HSE06": 17.9}, {"member": "diamond-cubic Ge", "r2SCAN": 10.7, "PBEsol": 8.37, "RPBE": 8.32, "HSE06": 10.7}], "agreement": {"margin": 0.2, "all methods": {"on_each_member's_sign": {"agree": 3, "disagree": 0}, "on_each_pair's_order": {"agree": 3, "disagree": 0}}, "PBEsol against r2SCAN": {"on_each_member's_sign": {"agree": 3, "disagree": 0}, "on_each_pair's_order": {"agree": 3, "disagree": 0}, "mean_difference": -2.04, "mean_absolute_difference_as_percent_of_the_mean_size": 4.4, "mean_absolute_difference_in_changes_between_members_as_percent_of_their_mean_size": 3.8}, "RPBE against r2SCAN": {"on_each_member's_sign": {"agree": 3, "disagree": 0}, "on_each_pair's_order": {"agree": 3, "disagree": 0}, "mean_difference": -4.76, "mean_absolute_difference_as_percent_of_the_mean_size": 10.0, "mean_absolute_difference_in_changes_between_members_as_percent_of_their_mean_size": 6.7}, "HSE06 against r2SCAN": {"on_each_member's_sign": {"agree": 3, "disagree": 0}, "on_each_pair's_order": {"agree": 3, "disagree": 0}, "mean_difference": 2.93, "mean_absolute_difference_as_percent_of_the_mean_size": 6.2, "mean_absolute_difference_in_changes_between_members_as_percent_of_their_mean_size": 7.6}}}, {"quantity": "the strain at the peak, in per cent", "methods_and_checks": ["The ideal strength is the first peak of the true stress against the engineering strain, along a path that keeps the cell's periodicity and the symmetry that the load leaves. It is an upper bound for a crystal with no defects, and real ones usually fail far below it. Each functional followed its own path in VASP 6.6.1 (a patched build), but any value of HSE06's is an estimate from a single point. Values of this sort haven't been checked against measurements."], "members": [{"member": "diamond-cubic C", "r2SCAN": 26.0, "PBEsol": 26.0, "RPBE": 24.0}, {"member": "diamond-cubic Si", "note": "HSE06's estimate is rough, since on its coarser k-mesh the same estimate of r²SCAN's own stress is 10% off.", "r2SCAN": 18.0, "PBEsol": 14.0, "RPBE": 16.0}, {"member": "diamond-cubic Ge", "r2SCAN": 17.3, "PBEsol": 15.3, "RPBE": 17.0}], "agreement": {"margin": 2.0, "all methods": {"on_each_member's_sign": {"agree": 3, "disagree": 0}, "on_each_pair's_order": {"agree": 2, "disagree": 0, "too_close_to_tell": 1}}, "PBEsol against r2SCAN": {"on_each_member's_sign": {"agree": 3, "disagree": 0}, "on_each_pair's_order": {"agree": 2, "disagree": 0, "too_close_to_tell": 1}, "mean_difference": -2.0, "mean_absolute_difference_as_percent_of_the_mean_size": 9.8, "mean_absolute_difference_in_changes_between_members_as_percent_of_their_mean_size": 46.0}, "RPBE against r2SCAN": {"on_each_member's_sign": {"agree": 3, "disagree": 0}, "on_each_pair's_order": {"agree": 2, "disagree": 0, "too_close_to_tell": 1}, "mean_difference": -1.43, "mean_absolute_difference_as_percent_of_the_mean_size": 7.0, "mean_absolute_difference_in_changes_between_members_as_percent_of_their_mean_size": 19.5}}}]}